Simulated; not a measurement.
{"formula": "Sr4P2O", "space_group": "I4/mmm", "property": "band gap", "method": {"name": "HSE06, without phonons or spin–orbit coupling, but for the values that name the coupling", "program": "dft", "known_error": "In our tests on 150 semiconductors to which it gave 1 to 4 eV, HSE06 missed the measured gap by 0.3 eV on average, and was up to about 1 eV too narrow in ionic ones."}, "notes": ["Coordinates of k are in the reciprocal axes of the conventional cell."], "values": {"band_gap_eV": 1.92, "gap_type": "indirect", "valence_top_at": "Γ", "conduction_bottom_at": "zone-boundary point k = (0, 0, 1)", "least_direct_gap_eV": 1.97, "least_direct_gap_at": "zone-boundary point k = (0, 0, 1)", "band_gap_with_spin_orbit_eV": 1.91}, "structure": {"cell": {"a": 4.785, "c": 15.935}, "sites": [["Sr", "4c", 0, 0.5, 0], ["Sr", "4e", 0, 0, 0.1748], ["P", "4e", 0, 0, 0.3647], ["O", "2a", 0, 0, 0]], "relaxed_in": "r²SCAN+rVV10", "starting_structure": "a guess, made by putting other elements into a known structure and scaling its cell"}, "ground_state": {"method": "r²SCAN+rVV10", "program": "dft", "energy_above_hull_meV_per_atom": 0, "band_gap_eV": 1.52, "magnetic_order": "none"}, "notes_on_the_results": {"notes": ["The gap with spin–orbit coupling is HSE06's, less the 0.01 eV that the coupling takes from the gap in r²SCAN on this structure.", "The remaining notes are on the crystal's structure and ground state.", "The crystal's relaxation began in space group I4mm with 7 atoms in the primitive cell, and ended within 0.03 Å of the higher symmetry of space group I4/mmm."]}, "run_times": {"this_property": ["HSE06 single point with band energies (7 atoms, 75 k-points, bands at 1 k-point): 13 s on 16 vCPUs (AMD EPYC).", "r²SCAN single point, 2 runs (7 atoms): 7 s (243 k-points) and 8 s (75 k-points) on 4 vCPUs (Intel Xeon).", "r²SCAN single point with band energies, 2 runs (7 atoms, 75 k-points): 6 s (bands at 6 k-points) and 7 s (bands at 39 k-points) on 4 vCPUs (Intel Xeon).", "r²SCAN+SOC single point with band energies (7 atoms, 75 k-points, with a search for the band edges over many further k-points): 7 s on 16 vCPUs (AMD EPYC).", "Together these used 7.2 vCPU-minutes.", "Of these, the runs added for a study of the band edges with spin–orbit coupling (methods run: r²SCAN, r²SCAN+SOC) used 3.7 vCPU-minutes.", "A calculation may also rest on runs that weren't added for it."]}}